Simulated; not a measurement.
{"formula": "Y6AgSi2S14", "space_group": "P1", "property": "band gap", "method": {"name": "HSE06, without phonons or spin–orbit coupling", "program": "dft", "known_error": "We have no test on such magnets, and in our tests on 44 magnetic insulators of 3d metals HSE06 missed the measured gap by 0.7 eV on average."}, "notes": ["Whether the gap is direct is judged in the zone of the magnetic cell, which is twice as large as the crystal's primitive cell and folds its bands.", "The remaining notes are on the crystal's structure and ground state.", "r²SCAN can choose the wrong magnetic order, or give one to a crystal that really has none."], "caution": "The crystal's structure or ground state is in some doubt; see the notes after the results.", "structure": {"cell": {"a": 5.661, "b": 9.808, "c": 9.915, "alpha": 60.73, "beta": 89.61, "gamma": 89.96}, "sites": [["Ag", "1a", 0, 0, 0], ["Y", "1a", 0.2219, 0.2331, 0.6389], ["Y", "1a", 0.224, 0.125, 0.23], ["Y", "1a", 0.2253, 0.6437, 0.1308], ["Y", "1a", 0.7217, 0.7694, 0.3637], ["Y", "1a", 0.7229, 0.8758, 0.7731], ["Y", "1a", 0.7258, 0.3546, 0.8724], ["Si", "1a", 0.1326, 0.6682, 0.6684], ["Si", "1a", 0.638, 0.3315, 0.3329], ["S", "1a", 0.0081, 0.3348, 0.331], ["S", "1a", 0.2379, 0.2541, 0.9099], ["S", "1a", 0.2402, 0.9118, 0.8369], ["S", "1a", 0.2552, 0.8296, 0.2689], ["S", "1a", 0.4871, 0.1053, 0.4746], ["S", "1a", 0.4869, 0.4801, 0.4108], ["S", "1a", 0.4907, 0.4133, 0.1084], ["S", "1a", 0.503, 0.6651, 0.6724], ["S", "1a", 0.7434, 0.1711, 0.7322], ["S", "1a", 0.7585, 0.0917, 0.1609], ["S", "1a", 0.7586, 0.7476, 0.0963], ["S", "1a", 0.9831, 0.587, 0.8928], ["S", "1a", 0.9835, 0.8942, 0.5266], ["S", "1a", 0.9842, 0.5216, 0.5878]], "relaxed_in": "r²SCAN", "starting_structure": "a guess, made by putting other elements into another crystal's structure, and relaxing or resizing it with learned potentials"}, "values": {"band_gap_eV": 0.75, "gap_type": "indirect", "least_direct_gap_eV": 0.8, "sizes_of_the_largest_moments_within_atomic_spheres_μB": {"Ag": 0.23, "S": 0.14}}, "ground_state": {"method": "r²SCAN", "program": "dft", "energy_above_hull_meV_per_atom": 20, "band_gap_eV": 0.24, "magnetic_order": "antiferromagnetic"}, "notes_on_the_results": {"notes": ["The remaining notes are on the crystal's structure and ground state.", "The crystal's relaxation began in space group P3 with 23 atoms in the primitive cell, and didn't keep that symmetry."]}, "run_times": {"this_property": ["HSE06 single point with band energies, 2 runs (46 atoms, 6 k-points, spin-polarised): 2.3 min (bands at 7 k-points) and 2.6 min (bands at 10 k-points) on 32 vCPUs (AMD EPYC).", "PBEsol+U single point (46 atoms, 4 k-points, spin-polarised): 24 s on 4 vCPUs (AMD EPYC).", "HSE06 single point (46 atoms, 6 k-points, spin-polarised): 47 s on 32 vCPUs (AMD EPYC).", "Together these used 3.1 vCPU-hours."]}}